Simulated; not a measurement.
{"series": "Wet etching by F⁻, with 6 further water molecules: Ge(GeH₃)–GeH₃, with H or OH on the centre", "what_changes": "the number of OH groups on the centre", "about": "These values are gathered from the members' own records, and the series may have further members that aren't given here. A pair of members is compared in the methods that have both. The methods disagree on it if two put it in opposite orders, each by more than any stated margin, and it's otherwise too close to tell if one is within that margin. Signs are counted likewise. A percentage is null where the mean size is within the margin. Agreement between methods doesn't show that they're right.", "quantities": [{"quantity": "the free-energy barrier at 25 °C, in kJ/mol, as the largest rise from the separate reactants, their complex or an intermediate", "methods_and_checks": ["Each cluster is a free molecule, whose name gives the bond that breaks after a dash, or as atoms 1 and 2 of its SMILES, and one step's rate isn't a film's etch rate. The functionals' values are def2-TZVPD single points by PySCF 2.15.1, in SMD water unless another continuum is named, on B3LYP-D4's structures, which a learned potential proposed, and with B3LYP-D4's vibrations. Any CCSD(T) is Psi4 1.11's DLPNO, with MP2's correction to the basis limit and ωB97M-V's solvation. The separate reactants are the cluster alone, and the etchant with its waters, each at 1 mol/L but for water, which is pure. Every method's barrier is along the path whose top is the lowest found by ωB97M-V, though it may start from a minimum beside that path, and every method's highest free energy is on that same path, which needn't be the lowest by the other methods. These calculations missed their check against measurements. ωB97M-V's barriers are 13 kJ/mol (17%) off on average for molecules in water, and order 49 of 53 clearly different pairs rightly, but its differences are about as far off as the measured ones are large. Against films' etch rates it's 27 kJ/mol (30%) off for Si, Ge and their compounds, and 44 (54%) too low for metals' oxides. It orders only 24 of 35 clear pairs of films rightly, and wrongly makes nitride faster than silica in dilute HF, and Ge slower than Si in H₂O₂."], "members": [{"member": "GeH₂(GeH₃)–GeH₃", "note": "Direct.", "ωB97M-V": 164.6, "PBE0-D3(BJ)": 163.0, "r²SCAN-D4": 155.5, "LC-ωPBE-D3(BJ)": 177.8, "ωB97M-V in C-PCM": 151.2}, {"member": "Ge(GeH₃)(OH)₂–GeH₃", "note": "Associative.", "ωB97M-V": 124.7, "PBE0-D3(BJ)": 117.6, "r²SCAN-D4": 113.0, "LC-ωPBE-D3(BJ)": 143.8, "ωB97M-V in C-PCM": 105.5}], "agreement": {"margin": 4.0, "all methods": {"on_each_member's_sign": {"agree": 2, "disagree": 0}, "on_each_pair's_order": {"agree": 1, "disagree": 0}}, "PBE0-D3(BJ) against ωB97M-V": {"on_each_member's_sign": {"agree": 2, "disagree": 0}, "on_each_pair's_order": {"agree": 1, "disagree": 0}, "mean_difference": -4.35, "mean_absolute_difference_as_percent_of_the_mean_size": 3.0, "mean_absolute_difference_in_changes_between_members_as_percent_of_their_mean_size": 13.8}, "r²SCAN-D4 against ωB97M-V": {"on_each_member's_sign": {"agree": 2, "disagree": 0}, "on_each_pair's_order": {"agree": 1, "disagree": 0}, "mean_difference": -10.4, "mean_absolute_difference_as_percent_of_the_mean_size": 7.2, "mean_absolute_difference_in_changes_between_members_as_percent_of_their_mean_size": 6.5}, "LC-ωPBE-D3(BJ) against ωB97M-V": {"on_each_member's_sign": {"agree": 2, "disagree": 0}, "on_each_pair's_order": {"agree": 1, "disagree": 0}, "mean_difference": 16.2, "mean_absolute_difference_as_percent_of_the_mean_size": 11.2, "mean_absolute_difference_in_changes_between_members_as_percent_of_their_mean_size": 14.8}, "ωB97M-V in C-PCM against ωB97M-V": {"on_each_member's_sign": {"agree": 2, "disagree": 0}, "on_each_pair's_order": {"agree": 1, "disagree": 0}, "mean_difference": -16.3, "mean_absolute_difference_as_percent_of_the_mean_size": 11.3, "mean_absolute_difference_in_changes_between_members_as_percent_of_their_mean_size": 14.5}}}, {"quantity": "the path's highest free energy above the separate reactants at 25 °C, in kJ/mol", "methods_and_checks": ["Each cluster is a free molecule, whose name gives the bond that breaks after a dash, or as atoms 1 and 2 of its SMILES, and one step's rate isn't a film's etch rate. The functionals' values are def2-TZVPD single points by PySCF 2.15.1, in SMD water unless another continuum is named, on B3LYP-D4's structures, which a learned potential proposed, and with B3LYP-D4's vibrations. Any CCSD(T) is Psi4 1.11's DLPNO, with MP2's correction to the basis limit and ωB97M-V's solvation. The separate reactants are the cluster alone, and the etchant with its waters, each at 1 mol/L but for water, which is pure. Every method's barrier is along the path whose top is the lowest found by ωB97M-V, though it may start from a minimum beside that path, and every method's highest free energy is on that same path, which needn't be the lowest by the other methods. These calculations missed their check against measurements. ωB97M-V's barriers are 13 kJ/mol (17%) off on average for molecules in water, and order 49 of 53 clearly different pairs rightly, but its differences are about as far off as the measured ones are large. Against films' etch rates it's 27 kJ/mol (30%) off for Si, Ge and their compounds, and 44 (54%) too low for metals' oxides. It orders only 24 of 35 clear pairs of films rightly, and wrongly makes nitride faster than silica in dilute HF, and Ge slower than Si in H₂O₂."], "members": [{"member": "GeH₂(GeH₃)–GeH₃", "ωB97M-V": 164.6, "PBE0-D3(BJ)": 163.0, "r²SCAN-D4": 155.5, "LC-ωPBE-D3(BJ)": 177.8, "ωB97M-V in C-PCM": 151.2}, {"member": "Ge(GeH₃)(OH)₂–GeH₃", "ωB97M-V": 124.7, "PBE0-D3(BJ)": 117.6, "r²SCAN-D4": 113.0, "LC-ωPBE-D3(BJ)": 143.8, "ωB97M-V in C-PCM": 105.5}], "agreement": {"margin": 4.0, "all methods": {"on_each_member's_sign": {"agree": 2, "disagree": 0}, "on_each_pair's_order": {"agree": 1, "disagree": 0}}, "PBE0-D3(BJ) against ωB97M-V": {"on_each_member's_sign": {"agree": 2, "disagree": 0}, "on_each_pair's_order": {"agree": 1, "disagree": 0}, "mean_difference": -4.35, "mean_absolute_difference_as_percent_of_the_mean_size": 3.0, "mean_absolute_difference_in_changes_between_members_as_percent_of_their_mean_size": 13.8}, "r²SCAN-D4 against ωB97M-V": {"on_each_member's_sign": {"agree": 2, "disagree": 0}, "on_each_pair's_order": {"agree": 1, "disagree": 0}, "mean_difference": -10.4, "mean_absolute_difference_as_percent_of_the_mean_size": 7.2, "mean_absolute_difference_in_changes_between_members_as_percent_of_their_mean_size": 6.5}, "LC-ωPBE-D3(BJ) against ωB97M-V": {"on_each_member's_sign": {"agree": 2, "disagree": 0}, "on_each_pair's_order": {"agree": 1, "disagree": 0}, "mean_difference": 16.2, "mean_absolute_difference_as_percent_of_the_mean_size": 11.2, "mean_absolute_difference_in_changes_between_members_as_percent_of_their_mean_size": 14.8}, "ωB97M-V in C-PCM against ωB97M-V": {"on_each_member's_sign": {"agree": 2, "disagree": 0}, "on_each_pair's_order": {"agree": 1, "disagree": 0}, "mean_difference": -16.3, "mean_absolute_difference_as_percent_of_the_mean_size": 11.3, "mean_absolute_difference_in_changes_between_members_as_percent_of_their_mean_size": 14.5}}}]}